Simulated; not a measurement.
{"material": "R3m InGaZnO₄(11-20) on R-3m LiCoO₂(0001)", "family": "junctions of semiconductors and insulators", "design": {"substrate": "LiCoO2", "film": "InGaZnO4", "fit": 1}, "method": "One abrupt interface between two stoichiometric slabs in vacuum, at 0 K, with the film strained to the substrate. Indices are on the axes of each space group's standard setting. Each crystal was relaxed beforehand in r²SCAN+rVV10 in VASP. The learned potential PET-MAD ranked its faces and endings, and with D3 chose the arrangement, and but for magnetic metals and some other magnets set the film's thinning and inner displacements and each slab's far face, which DFT holds as they are. r²SCAN+rVV10 in our DFT code (PAW, 480 eV, dipole correction) relaxed up to 6 Å on each side of the interface, and the same atoms of each slab alone, for up to three pairs of endings. The values are those of the pair with the highest work of separation less the cost of its two cuts, which is the potential's less what the bare slabs gain in DFT. Band edges are those of the unstrained bulk crystals in HSE06, plus any spin–orbit shift from r²SCAN in VASP, lined up by the atoms' potentials in each slab's middle, and followed to the interface along any field there.", "check_against_measurements": {"summary": "The valence offsets were compared with published measurements on 103 pairs, whatever face was measured, and the conduction offsets on 40, many of them derived from measured gaps. They were 0.91 and 0.93 eV off (root mean square). Half of the valence offsets were within 0.38 eV, but 19 missed by over 1 eV, and the worst by 3.9 eV. Sorted afterwards, those with a face that is said to be made neutral by a partly filled plane, or with a warning of a field, did no better than predicting no change, and those with a gap of over 6 eV were about 1.2 eV off. The work and the dipole are unchecked. About a fifth of the library was added after this comparison: most of its magnets, ordered alloys and semimetals, every crystal of over 24 atoms, and those with Pr, Nd or a noble gas.", "properties": {"valence offset": {"bar": "missed, with a mean error in a change of 0.92 eV, against a bar of 0.35 and 1.76 for predicting no change", "least_change_taken_as_resolved": "0.95 eV"}, "conduction offset": {"bar": "missed, with a mean error in a change of 0.70 eV, against a bar of 0.35 and 1.42 for predicting no change", "least_change_taken_as_resolved": "0.95 eV"}}}, "known_limit": "Our DFT code often warns that a k-mesh, which is shifted off Γ, lacks the crystal's symmetry. For 107 bulk crystals with that warning, the HSE06 gaps were within 0.1 eV of VASP's. Its effect on the slabs is untested.", "warnings": ["LiCoO₂ is taken to have no magnetic order, and so has no spin here, whether or not r²SCAN would give it a moment.", "InGaZnO₄ is a small ordered cell, which stands for a crystal whose mixed atoms are usually disordered. Its gap and band edges may differ from a random one's by a few tenths of an eV.", "Nothing tests how far the two crystals would react in time, or whether this interface could be grown. Other faces, endings or oxygen contents can give very different values."], "caution": "Some of these results are doubtful; see the notes after them.", "substrate": {"formula": "LiCoO2", "space_group": "R-3m", "lattice_lengths_A": [2.803, 2.803, 13.86], "face": "(0001)", "cells_in_the_ending": 2, "outer_planes_before_relaxing": "Li, O₂ at 1.3 Å, Co₂ at 2.3 Å", "on_the_relaxed_bare_face": "each element's outermost atom lies at a depth of 0.0 Å for Li, 0.9 Å for O and 1.9 Å for Co", "hse06_gap_eV": 4.25, "r2scan_rvv10_gap_without_spin_orbit_coupling_eV": 1.92, "spin_orbit_coupling_included": false, "bare_ionisation_energy_eV": 4.05, "bare_electron_affinity_eV": -0.21}, "film": {"formula": "InGaZnO4", "space_group": "R3m", "lattice_lengths_A": [3.31, 3.31, 25.721], "face": "(11-20)", "cells_in_the_ending": 1, "outer_planes_before_relaxing": "InGaZnO₄, InGaZnO₄ at 1.7 Å", "on_the_relaxed_bare_face": "each element's outermost atom lies at a depth of 0.0 Å for O, 0.3 Å for In, 0.3 Å for Ga and 0.4 Å for Zn", "note": "The lattice lengths are the unstrained crystal's, and the bare levels the strained film's.", "hse06_gap_eV": 2.99, "r2scan_rvv10_gap_without_spin_orbit_coupling_eV": 1.71, "spin_orbit_coupling_included": true, "bare_ionisation_energy_eV": 7.13, "bare_electron_affinity_eV": 4.14}, "fit": "2 cells of InGaZnO₄(11-20) on 14 of LiCoO₂(0001), with [1-100] along [1-210], in 95.3 Å² and 378 atoms; the film is strained by +0.0% and −3.1% in the plane and +1.7% along its normal", "values": {"valence_offset_eV": -1.0, "conduction_offset_eV": -2.26, "work_of_separation_J_per_m2": 1.37, "shortest_distance_across_A": 1.81, "interface_dipole_eV": 2.09, "alignment": "staggered (type II), with the lower conduction edge in InGaZnO₄ and the higher valence edge in LiCoO₂"}, "standard_errors": {}, "definitions": {"valence_offset_eV": "The film's valence edge less the substrate's.", "conduction_offset_eV": "The film's conduction edge less the substrate's.", "work_of_separation_J_per_m2": "The energy to part the interface into two relaxed slabs, with the film still strained.", "shortest_distance_across_A": "The shortest distance between an atom of the substrate and one of the film.", "interface_dipole_eV": "How far joining raises the film's levels against the substrate's, from where a common vacuum level puts them."}, "search": ["the learned potential PET-MAD, with D3's dispersion, relaxed 32 placings, and has a work of separation of 1.45 J/m² for this one", "LiCoO₂(0001) is made neutral by a partly filled outer plane, and ends, before relaxing and in 2 cells of its face, in Li, O₂ at 1.3 Å, Co₂ at 2.3 Å", "InGaZnO₄ ends, before relaxing and in one cell of its face, in InGaZnO₄, InGaZnO₄ at 1.7 Å"], "other_endings": [], "bonding": "shortest distance across 1.81 Å (O–Li, the film's atom first); contacts within 1.17 times their covalent radii and 0.7 Å of both atoms' shortest: O–Li 10.5 per nm² at 1.81–2.24 Å, Ga–O 1.0 per nm² at 1.91 Å, In–O 1.0 per nm² at 2.32 Å, Zn–Li 1.0 per nm² at 2.38 Å", "structure": {"cell_A": [[-5.606, 0.0, 0.0], [-1.402, -16.993, 0.0], [0.0, 0.0, 50.4]], "symbols": "Li O O Co Co O O Li Li O O Co Co O O Li Li O O Co Co O O Li Li O O Co Co O O Li Li O O Co Co O O Li Li O O Co Co O O Li Li O O Co Co O O Li Li O O Co Co O O Li Li O O Co Co O O Li Li O O Co Co O O Li Li O O Co Co O O Li Li O O Co Co O O Li Li O O Co Co O O Li Li O O Co Co O O Li Li O O Co Co O O Li Li O O Co Co O O Li Li O O Co Co O O Li Li O O Co Co O O Li Li O O Co Co O O Li Li O O Co Co O O Li Li O O Co Co O O Li Li O O Co Co O O Li Li O O Co Co O O Li Li O O Co Co O O Li Li O O Co Co O O Li Li O O Co Co O O Li Li O O Co Co O O Li Li O O Co Co O O Li Zn In Ga O O O O Zn In Ga O O O O Zn In Ga O O O O Zn In Ga O O O O Zn In Ga O O O O Zn In Ga O O O O Zn In Ga O O O O Zn In Ga O O O O Zn In Ga O O O O Zn In Ga O O O O Zn In Ga O O O O Zn In Ga O O O O Zn In Ga O O O O Zn In Ga O O O O Zn In Ga O O O O Zn In Ga O O O O Zn In Ga O O O O Zn In Ga O O O O Zn In Ga O O O O Zn In Ga O O O O Zn In Ga O O O O Zn In Ga O O O O", "substrate_atoms": 224, "positions_from_the_learned_potential_A": [[-5.65, -16.21, 7.05], [-2.79, -14.56, 7.99], [-5.62, -14.58, 7.93], [-4.2, -15.37, 8.95], [-1.41, -15.38, 8.99], [-5.59, -16.18, 9.99], [-4.22, -13.76, 9.98], [-5.6, -14.57, 11.28], [-7.0, -16.99, 11.29], [-1.4, -15.37, 12.6], [-4.2, -15.37, 12.6], [-4.2, -13.76, 13.62], [-5.61, -16.18, 13.62], [-5.61, -14.57, 14.64], [-7.01, -16.99, 14.64], [-4.2, -15.37, 15.93], [-1.4, -15.37, 15.93], [-5.61, -16.18, 17.22], [-4.2, -13.76, 17.22], [-7.01, -16.99, 18.24], [-5.61, -14.57, 18.24], [-4.2, -15.37, 19.26], [-1.4, -15.37, 19.26], [-4.21, -13.76, 20.61], [-5.58, -16.21, 20.57], [-5.58, -14.53, 21.95], [-2.81, -14.57, 21.9], [-1.39, -15.39, 22.88], [-4.19, -15.38, 22.95], [-4.17, -13.74, 24.05], [-5.6, -16.2, 23.93], [-1.94, -15.21, 25.22], [-1.44, -13.78, 7.05], [-4.19, -12.13, 7.99], [-1.42, -12.15, 7.93], [-5.6, -12.94, 8.95], [-2.81, -12.95, 8.99], [-1.39, -13.75, 9.99], [-5.62, -11.34, 9.98], [-1.4, -12.14, 11.28], [-2.8, -14.56, 11.29], [-2.8, -12.95, 12.6], [-5.61, -12.95, 12.6], [-5.61, -11.33, 13.62], [-1.4, -13.76, 13.62], [-1.4, -12.14, 14.64], [-2.8, -14.57, 14.64], [-5.61, -12.95, 15.93], [-2.8, -12.95, 15.93], [-1.4, -13.76, 17.22], [-5.61, -11.33, 17.22], [-2.8, -14.57, 18.24], [-1.4, -12.14, 18.24], [-5.61, -12.95, 19.26], [-2.8, -12.95, 19.26], [-5.61, -11.34, 20.61], [-1.39, -13.74, 20.61], [-1.38, -12.19, 21.93], [-4.24, -12.15, 21.96], [-2.81, -12.95, 22.93], [-5.61, -12.96, 23.02], [-5.67, -11.29, 24.03], [-1.45, -13.81, 23.91], [-1.68, -12.44, 25.12], [-4.25, -8.93, 7.05], [-1.39, -7.28, 7.99], [-4.22, -7.29, 7.93], [-2.79, -8.09, 8.95], [-5.61, -8.1, 8.99], [-4.19, -8.89, 9.99], [-2.82, -6.48, 9.98], [-4.2, -7.28, 11.28], [-5.6, -9.71, 11.29], [-5.61, -8.09, 12.6], [-2.8, -8.09, 12.6], [-2.8, -6.47, 13.62], [-4.2, -8.9, 13.62], [-4.2, -7.28, 14.64], [-5.61, -9.71, 14.64], [-2.8, -8.09, 15.93], [-5.61, -8.09, 15.93], [-4.2, -8.9, 17.22], [-2.8, -6.47, 17.22], [-5.61, -9.71, 18.24], [-4.2, -7.28, 18.24], [-2.8, -8.09, 19.26], [-5.61, -8.09, 19.26], [-2.83, -6.48, 20.55], [-4.22, -8.92, 20.58], [-4.24, -7.29, 21.8], [-1.41, -7.32, 21.79], [-5.63, -8.1, 22.84], [-2.82, -8.1, 22.82], [-2.85, -6.51, 23.82], [-4.2, -8.87, 23.9], [-4.52, -7.31, 24.97], [-2.85, -11.35, 7.05], [-5.59, -9.7, 7.99], [-2.82, -9.72, 7.93], [-1.39, -10.52, 8.95], [-4.21, -10.52, 8.99], [-2.79, -11.32, 9.99], [-1.42, -8.91, 9.98], [-2.8, -9.71, 11.28], [-4.2, -12.14, 11.29], [-4.2, -10.52, 12.6], [-1.4, -10.52, 12.6], [-1.4, -8.9, 13.62], [-2.8, -11.33, 13.62], [-2.8, -9.71, 14.64], [-4.2, -12.14, 14.64], [-1.4, -10.52, 15.93], [-4.2, -10.52, 15.93], [-2.8, -11.33, 17.22], [-1.4, -8.9, 17.22], [-4.2, -12.14, 18.24], [-2.8, -9.71, 18.24], [-1.4, -10.52, 19.26], [-4.2, -10.52, 19.26], [-1.4, -8.91, 20.56], [-2.82, -11.32, 20.59], [-2.83, -9.76, 21.86], [-5.59, -9.75, 21.87], [-4.22, -10.53, 22.95], [-1.4, -10.52, 22.89], [-1.44, -8.88, 23.8], [-2.76, -11.32, 23.89], [-2.7, -9.66, 24.93], [-5.65, -6.5, 7.05], [-2.79, -4.85, 7.99], [-5.62, -4.87, 7.93], [-4.2, -5.66, 8.95], [-1.41, -5.67, 8.99], [-5.59, -6.47, 9.99], [-4.22, -4.06, 9.98], [-5.6, -4.86, 11.28], [-1.4, -7.28, 11.29], [-1.4, -5.66, 12.6], [-4.2, -5.66, 12.6], [-4.2, -4.05, 13.62], [-5.61, -6.47, 13.62], [-5.61, -4.86, 14.64], [-1.4, -7.28, 14.64], [-4.2, -5.66, 15.93], [-1.4, -5.66, 15.93], [-5.61, -6.47, 17.22], [-4.2, -4.05, 17.22], [-1.4, -7.28, 18.24], [-5.61, -4.86, 18.24], [-4.2, -5.66, 19.26], [-1.4, -5.66, 19.26], [-4.22, -4.03, 20.56], [-5.62, -6.48, 20.55], [-5.63, -4.85, 21.8], [-2.82, -4.84, 21.8], [-1.42, -5.68, 22.8], [-4.23, -5.67, 22.81], [-4.19, -4.07, 23.85], [-5.63, -6.45, 23.76], [-2.57, -5.06, 24.87], [-2.85, -1.64, 7.05], [-7.0, -16.99, 7.99], [-2.82, -0.01, 7.93], [-1.39, -0.81, 8.95], [-4.21, -0.81, 8.99], [-2.79, -1.61, 9.99], [-2.82, -16.19, 9.98], [-2.8, -0.0, 11.28], [-4.2, -2.43, 11.29], [-4.2, -0.81, 12.6], [-1.4, -0.81, 12.6], [-2.8, -16.18, 13.62], [-2.8, -1.62, 13.62], [-4.2, -16.99, 14.64], [-4.2, -2.43, 14.64], [-1.4, -0.81, 15.93], [-4.2, -0.81, 15.93], [-2.8, -1.62, 17.22], [-2.8, -16.18, 17.22], [-4.2, -2.43, 18.24], [-4.2, -16.99, 18.24], [-1.4, -0.81, 19.26], [-4.2, -0.81, 19.26], [-2.8, -16.17, 20.58], [-2.8, -1.63, 20.57], [-4.21, -16.95, 21.88], [-5.57, -0.0, 21.85], [-4.21, -0.81, 22.89], [-1.38, -0.82, 22.86], [-2.76, -16.23, 23.86], [-2.76, -1.66, 23.9], [-4.07, -16.93, 24.97], [-1.44, -4.07, 7.05], [-4.19, -2.42, 7.99], [-1.42, -2.44, 7.93], [-5.6, -3.23, 8.95], [-2.81, -3.24, 8.99], [-1.39, -4.04, 9.99], [-5.62, -1.63, 9.98], [-1.4, -2.43, 11.28], [-2.8, -4.85, 11.29], [-2.8, -3.24, 12.6], [-5.61, -3.24, 12.6], [-5.61, -1.62, 13.62], [-1.4, -4.05, 13.62], [-1.4, -2.43, 14.64], [-2.8, -4.86, 14.64], [-5.61, -3.24, 15.93], [-2.8, -3.24, 15.93], [-1.4, -4.05, 17.22], [-5.61, -1.62, 17.22], [-2.8, -4.86, 18.24], [-1.4, -2.43, 18.24], [-5.61, -3.24, 19.26], [-2.8, -3.24, 19.26], [-5.6, -1.62, 20.57], [-1.42, -4.04, 20.56], [-1.4, -2.43, 21.82], [-4.21, -2.41, 21.84], [-2.81, -3.25, 22.85], [-5.62, -3.25, 22.86], [-5.64, -1.63, 23.81], [-1.43, -4.06, 23.79], [-4.54, -2.23, 25.14], [-1.64, -7.81, 42.99], [-5.58, -10.94, 43.09], [-3.87, -13.5, 43.09], [-5.72, -13.23, 43.2], [-3.59, -15.29, 43.35], [-3.63, -11.67, 43.35], [-1.6, -9.66, 43.23], [-4.77, -7.53, 41.67], [-2.78, -10.56, 41.62], [-6.51, -13.57, 41.56], [-2.79, -13.58, 41.5], [-6.35, -15.54, 41.68], [-0.97, -11.64, 41.33], [-4.65, -9.52, 41.64], [-1.99, -7.52, 39.87], [-5.6, -10.47, 39.86], [-3.68, -13.55, 39.86], [-5.57, -13.68, 39.88], [-3.56, -15.55, 39.93], [-3.74, -11.6, 39.89], [-1.91, -9.47, 39.88], [-4.81, -7.55, 38.2], [-2.8, -10.55, 38.2], [-6.48, -13.55, 38.2], [-2.77, -13.57, 38.2], [-6.41, -15.51, 38.2], [-6.5, -11.62, 38.2], [-4.69, -9.5, 38.2], [-2.01, -7.55, 36.52], [-5.6, -10.55, 36.52], [-3.68, -13.55, 36.52], [-5.58, -13.57, 36.52], [-3.61, -15.51, 36.52], [-3.7, -11.62, 36.52], [-1.89, -9.5, 36.52], [-4.81, -7.55, 34.84], [-2.8, -10.55, 34.84], [-6.48, -13.55, 34.84], [-2.77, -13.57, 34.84], [-6.41, -15.51, 34.84], [-6.5, -11.62, 34.84], [-4.69, -9.5, 34.84], [-2.01, -7.55, 33.15], [-5.6, -10.55, 33.15], [-3.68, -13.55, 33.15], [-5.58, -13.57, 33.15], [-3.61, -15.51, 33.15], [-3.7, -11.62, 33.15], [-1.89, -9.5, 33.15], [-4.81, -7.55, 31.47], [-2.8, -10.55, 31.47], [-6.48, -13.55, 31.47], [-2.77, -13.57, 31.47], [-6.41, -15.51, 31.47], [-6.5, -11.62, 31.47], [-4.69, -9.5, 31.47], [-1.96, -7.57, 29.86], [-5.6, -10.54, 29.79], [-3.68, -13.57, 29.77], [-5.59, -13.63, 29.77], [-3.62, -15.57, 29.78], [-3.73, -11.62, 29.79], [-1.9, -9.51, 29.74], [-4.66, -7.61, 28.16], [-2.79, -10.7, 28.07], [-6.58, -13.54, 28.12], [-2.83, -13.65, 28.1], [-6.44, -15.54, 28.09], [-6.47, -11.62, 28.16], [-4.62, -9.55, 27.95], [-1.56, -7.78, 26.78], [-5.53, -10.79, 26.38], [-4.15, -13.59, 26.03], [-5.97, -13.41, 26.35], [-3.65, -15.41, 26.31], [-3.68, -11.8, 26.36], [-1.72, -9.63, 26.49], [-5.15, -16.3, 42.99], [-2.08, -2.44, 43.09], [-5.97, -5.0, 43.09], [-2.21, -4.74, 43.2], [-5.69, -6.8, 43.35], [-5.73, -3.17, 43.35], [-3.7, -1.16, 43.23], [-2.66, -16.02, 41.67], [-4.88, -2.06, 41.62], [-3.01, -5.08, 41.56], [-4.89, -5.09, 41.5], [-2.84, -7.04, 41.68], [-3.07, -3.15, 41.33], [-1.15, -1.02, 41.64], [-5.5, -16.02, 39.87], [-2.09, -1.98, 39.86], [-5.79, -5.05, 39.86], [-2.07, -5.18, 39.88], [-5.66, -7.06, 39.93], [-5.84, -3.11, 39.89], [-4.01, -0.97, 39.88], [-2.71, -16.05, 38.2], [-4.9, -2.05, 38.2], [-2.98, -5.05, 38.2], [-4.88, -5.07, 38.2], [-2.91, -7.01, 38.2], [-3.0, -3.12, 38.2], [-1.19, -1.01, 38.2], [-5.51, -16.05, 36.52], [-2.09, -2.05, 36.52], [-5.78, -5.05, 36.52], [-2.07, -5.07, 36.52], [-5.71, -7.01, 36.52], [-5.8, -3.12, 36.52], [-3.99, -1.01, 36.52], [-2.71, -16.05, 34.84], [-4.9, -2.05, 34.84], [-2.98, -5.05, 34.84], [-4.88, -5.07, 34.84], [-2.91, -7.01, 34.84], [-3.0, -3.12, 34.84], [-1.19, -1.01, 34.84], [-5.51, -16.05, 33.15], [-2.09, -2.05, 33.15], [-5.78, -5.05, 33.15], [-2.07, -5.07, 33.15], [-5.71, -7.01, 33.15], [-5.8, -3.12, 33.15], [-3.99, -1.01, 33.15], [-2.71, -16.05, 31.47], [-4.9, -2.05, 31.47], [-2.98, -5.05, 31.47], [-4.88, -5.07, 31.47], [-2.91, -7.01, 31.47], [-3.0, -3.12, 31.47], [-1.19, -1.01, 31.47], [-5.52, -16.02, 29.85], [-2.06, -1.99, 29.8], [-5.75, -5.05, 29.83], [-2.03, -5.13, 29.83], [-5.66, -7.04, 29.75], [-5.81, -3.1, 29.77], [-3.98, -0.98, 29.78], [-2.75, -15.98, 28.07], [-4.82, -2.06, 28.13], [-2.92, -5.06, 28.18], [-4.8, -5.04, 28.21], [-2.78, -7.02, 28.05], [-2.96, -3.1, 28.23], [-1.1, -1.01, 27.96], [-5.29, -16.28, 26.84], [-1.95, -2.38, 26.47], [-5.79, -5.01, 26.6], [-2.03, -4.81, 26.56], [-5.52, -6.86, 26.46], [-5.59, -3.18, 26.39], [-3.68, -1.11, 26.44]], "relaxed_positions_A": [[-5.65, -16.21, 7.05], [-2.79, -14.56, 7.99], [-5.62, -14.58, 7.93], [-4.2, -15.37, 8.95], [-1.41, -15.38, 8.99], [-5.59, -16.18, 9.99], [-4.22, -13.76, 9.98], [-5.6, -14.57, 11.28], [-7.0, -16.99, 11.29], [-1.4, -15.37, 12.6], [-4.2, -15.37, 12.6], [-4.2, -13.76, 13.62], [-5.61, -16.18, 13.62], [-5.61, -14.57, 14.64], [-7.01, -16.99, 14.64], [-4.2, -15.37, 15.93], [-1.4, -15.37, 15.93], [-5.61, -16.18, 17.22], [-4.2, -13.76, 17.22], [-7.01, -16.99, 18.24], [-5.61, -14.57, 18.24], [-4.2, -15.37, 19.26], [-1.4, -15.37, 19.26], [-4.22, -13.75, 20.56], [-5.6, -16.2, 20.55], [-5.6, -14.51, 21.88], [-2.83, -14.55, 21.84], [-1.4, -15.37, 22.84], [-4.21, -15.36, 22.89], [-4.2, -13.74, 23.94], [-5.62, -16.17, 23.9], [-1.81, -15.14, 25.23], [-1.44, -13.78, 7.05], [-4.19, -12.13, 7.99], [-1.42, -12.15, 7.93], [-5.6, -12.94, 8.95], [-2.81, -12.95, 8.99], [-1.39, -13.75, 9.99], [-5.62, -11.34, 9.98], [-1.4, -12.14, 11.28], [-2.8, -14.56, 11.29], [-2.8, -12.95, 12.6], [-5.61, -12.95, 12.6], [-5.61, -11.33, 13.62], [-1.4, -13.76, 13.62], [-1.4, -12.14, 14.64], [-2.8, -14.57, 14.64], [-5.61, -12.95, 15.93], [-2.8, -12.95, 15.93], [-1.4, -13.76, 17.22], [-5.61, -11.33, 17.22], [-2.8, -14.57, 18.24], [-1.4, -12.14, 18.24], [-5.61, -12.95, 19.26], [-2.8, -12.95, 19.26], [-5.61, -11.32, 20.58], [-1.4, -13.75, 20.56], [-1.4, -12.15, 21.88], [-4.25, -12.11, 21.91], [-2.82, -12.94, 22.87], [-5.64, -12.93, 22.94], [-5.67, -11.28, 24.03], [-1.48, -13.78, 23.84], [-1.76, -12.45, 25.14], [-4.25, -8.93, 7.05], [-1.39, -7.28, 7.99], [-4.22, -7.29, 7.93], [-2.79, -8.09, 8.95], [-5.61, -8.1, 8.99], [-4.19, -8.89, 9.99], [-2.82, -6.48, 9.98], [-4.2, -7.28, 11.28], [-5.6, -9.71, 11.29], [-5.61, -8.09, 12.6], [-2.8, -8.09, 12.6], [-2.8, -6.47, 13.62], [-4.2, -8.9, 13.62], [-4.2, -7.28, 14.64], [-5.61, -9.71, 14.64], [-2.8, -8.09, 15.93], [-5.61, -8.09, 15.93], [-4.2, -8.9, 17.22], [-2.8, -6.47, 17.22], [-5.61, -9.71, 18.24], [-4.2, -7.28, 18.24], [-2.8, -8.09, 19.26], [-5.61, -8.09, 19.26], [-2.82, -6.47, 20.56], [-4.22, -8.89, 20.57], [-4.23, -7.28, 21.83], [-1.42, -7.3, 21.83], [-5.64, -8.08, 22.88], [-2.82, -8.09, 22.86], [-2.85, -6.49, 23.87], [-4.21, -8.89, 23.95], [-4.47, -7.28, 24.95], [-2.85, -11.35, 7.05], [-5.59, -9.7, 7.99], [-2.82, -9.72, 7.93], [-1.39, -10.52, 8.95], [-4.21, -10.52, 8.99], [-2.79, -11.32, 9.99], [-1.42, -8.91, 9.98], [-2.8, -9.71, 11.28], [-4.2, -12.14, 11.29], [-4.2, -10.52, 12.6], [-1.4, -10.52, 12.6], [-1.4, -8.9, 13.62], [-2.8, -11.33, 13.62], [-2.8, -9.71, 14.64], [-4.2, -12.14, 14.64], [-1.4, -10.52, 15.93], [-4.2, -10.52, 15.93], [-2.8, -11.33, 17.22], [-1.4, -8.9, 17.22], [-4.2, -12.14, 18.24], [-2.8, -9.71, 18.24], [-1.4, -10.52, 19.26], [-4.2, -10.52, 19.26], [-1.4, -8.89, 20.56], [-2.82, -11.31, 20.56], [-2.84, -9.73, 21.86], [-5.6, -9.72, 21.88], [-4.23, -10.51, 22.93], [-1.41, -10.5, 22.89], [-1.43, -8.88, 23.84], [-2.78, -11.33, 23.87], [-2.72, -9.76, 24.92], [-5.65, -6.5, 7.05], [-2.79, -4.85, 7.99], [-5.62, -4.87, 7.93], [-4.2, -5.66, 8.95], [-1.41, -5.67, 8.99], [-5.59, -6.47, 9.99], [-4.22, -4.06, 9.98], [-5.6, -4.86, 11.28], [-1.4, -7.28, 11.29], [-1.4, -5.66, 12.6], [-4.2, -5.66, 12.6], [-4.2, -4.05, 13.62], [-5.61, -6.47, 13.62], [-5.61, -4.86, 14.64], [-1.4, -7.28, 14.64], [-4.2, -5.66, 15.93], [-1.4, -5.66, 15.93], [-5.61, -6.47, 17.22], [-4.2, -4.05, 17.22], [-1.4, -7.28, 18.24], [-5.61, -4.86, 18.24], [-4.2, -5.66, 19.26], [-1.4, -5.66, 19.26], [-4.21, -4.04, 20.56], [-5.61, -6.47, 20.56], [-5.63, -4.85, 21.82], [-2.82, -4.84, 21.82], [-1.42, -5.66, 22.84], [-4.23, -5.65, 22.84], [-4.19, -4.03, 23.88], [-5.63, -6.44, 23.8], [-2.75, -4.92, 24.83], [-2.85, -1.64, 7.05], [-7.0, -16.99, 7.99], [-2.82, -0.01, 7.93], [-1.39, -0.81, 8.95], [-4.21, -0.81, 8.99], [-2.79, -1.61, 9.99], [-2.82, -16.19, 9.98], [-2.8, -0.0, 11.28], [-4.2, -2.43, 11.29], [-4.2, -0.81, 12.6], [-1.4, -0.81, 12.6], [-2.8, -16.18, 13.62], [-2.8, -1.62, 13.62], [-4.2, -16.99, 14.64], [-4.2, -2.43, 14.64], [-1.4, -0.81, 15.93], [-4.2, -0.81, 15.93], [-2.8, -1.62, 17.22], [-2.8, -16.18, 17.22], [-4.2, -2.43, 18.24], [-4.2, -16.99, 18.24], [-1.4, -0.81, 19.26], [-4.2, -0.81, 19.26], [-2.81, -16.18, 20.55], [-2.81, -1.63, 20.56], [-4.21, -16.96, 21.86], [-5.59, 0.0, 21.83], [-4.22, -0.8, 22.88], [-1.38, -0.81, 22.85], [-2.78, -16.19, 23.83], [-2.76, -1.64, 23.91], [-4.13, -16.93, 24.88], [-1.44, -4.07, 7.05], [-4.19, -2.42, 7.99], [-1.42, -2.44, 7.93], [-5.6, -3.23, 8.95], [-2.81, -3.24, 8.99], [-1.39, -4.04, 9.99], [-5.62, -1.63, 9.98], [-1.4, -2.43, 11.28], [-2.8, -4.85, 11.29], [-2.8, -3.24, 12.6], [-5.61, -3.24, 12.6], [-5.61, -1.62, 13.62], [-1.4, -4.05, 13.62], [-1.4, -2.43, 14.64], [-2.8, -4.86, 14.64], [-5.61, -3.24, 15.93], [-2.8, -3.24, 15.93], [-1.4, -4.05, 17.22], [-5.61, -1.62, 17.22], [-2.8, -4.86, 18.24], [-1.4, -2.43, 18.24], [-5.61, -3.24, 19.26], [-2.8, -3.24, 19.26], [-5.6, -1.63, 20.55], [-1.41, -4.05, 20.56], [-1.4, -2.42, 21.82], [-4.21, -2.41, 21.85], [-2.8, -3.23, 22.85], [-5.62, -3.23, 22.87], [-5.63, -1.61, 23.83], [-1.42, -4.04, 23.83], [-4.51, -2.33, 25.06], [-1.59, -7.82, 42.96], [-5.53, -10.96, 43.07], [-3.82, -13.52, 43.06], [-5.67, -13.25, 43.18], [-3.54, -15.31, 43.33], [-3.58, -11.68, 43.32], [-1.55, -9.68, 43.2], [-4.72, -7.55, 41.65], [-2.73, -10.58, 41.6], [-6.46, -13.59, 41.53], [-2.74, -13.6, 41.47], [-6.29, -15.55, 41.65], [-0.92, -11.66, 41.31], [-4.6, -9.54, 41.61], [-1.94, -7.54, 39.85], [-5.54, -10.49, 39.84], [-3.63, -13.56, 39.83], [-5.52, -13.7, 39.86], [-3.51, -15.57, 39.9], [-3.68, -11.62, 39.86], [-1.86, -9.48, 39.86], [-4.76, -7.57, 38.18], [-2.74, -10.57, 38.18], [-6.43, -13.57, 38.18], [-2.72, -13.59, 38.18], [-6.36, -15.52, 38.18], [-6.45, -11.63, 38.18], [-4.64, -9.52, 38.18], [-1.96, -7.57, 36.49], [-5.55, -10.57, 36.49], [-3.63, -13.57, 36.49], [-5.52, -13.59, 36.49], [-3.56, -15.52, 36.49], [-3.65, -11.63, 36.49], [-1.84, -9.52, 36.5], [-4.76, -7.57, 34.81], [-2.74, -10.57, 34.81], [-6.43, -13.57, 34.81], [-2.72, -13.59, 34.81], [-6.36, -15.52, 34.81], [-6.45, -11.63, 34.81], [-4.64, -9.52, 34.81], [-1.96, -7.57, 33.13], [-5.55, -10.57, 33.13], [-3.63, -13.57, 33.13], [-5.52, -13.59, 33.13], [-3.56, -15.52, 33.13], [-3.65, -11.63, 33.13], [-1.84, -9.52, 33.13], [-4.76, -7.57, 31.44], [-2.74, -10.57, 31.44], [-6.43, -13.57, 31.44], [-2.72, -13.59, 31.44], [-6.36, -15.52, 31.44], [-6.45, -11.63, 31.44], [-4.64, -9.52, 31.44], [-1.94, -7.61, 29.79], [-5.55, -10.55, 29.72], [-3.64, -13.58, 29.78], [-5.52, -13.61, 29.77], [-3.58, -15.6, 29.78], [-3.69, -11.61, 29.79], [-1.84, -9.56, 29.71], [-4.64, -7.62, 28.12], [-2.75, -10.82, 28.02], [-6.48, -13.57, 28.1], [-2.69, -13.62, 28.23], [-6.38, -15.58, 28.15], [-6.37, -11.65, 28.04], [-4.55, -9.57, 27.89], [-1.61, -7.77, 26.64], [-5.48, -10.67, 26.26], [-4.3, -13.64, 25.84], [-6.09, -13.67, 26.27], [-3.63, -15.35, 26.32], [-3.75, -11.91, 26.34], [-1.74, -9.65, 26.48], [-5.09, -16.32, 42.96], [-2.03, -2.46, 43.07], [-5.92, -5.02, 43.06], [-2.16, -4.75, 43.18], [-5.64, -6.81, 43.33], [-5.68, -3.19, 43.32], [-3.65, -1.18, 43.2], [-2.61, -16.04, 41.65], [-4.83, -2.08, 41.6], [-2.96, -5.1, 41.53], [-4.84, -5.1, 41.47], [-2.79, -7.06, 41.65], [-3.02, -3.16, 41.31], [-1.1, -1.04, 41.61], [-5.44, -16.03, 39.85], [-2.04, -1.99, 39.84], [-5.74, -5.07, 39.83], [-2.02, -5.2, 39.86], [-5.61, -7.07, 39.9], [-5.79, -3.12, 39.86], [-3.96, -0.99, 39.86], [-2.66, -16.06, 38.18], [-4.85, -2.07, 38.18], [-2.92, -5.07, 38.18], [-4.82, -5.09, 38.18], [-2.86, -7.03, 38.18], [-2.95, -3.14, 38.18], [-1.14, -1.02, 38.18], [-5.46, -16.06, 36.49], [-2.04, -2.07, 36.49], [-5.73, -5.07, 36.49], [-2.02, -5.09, 36.49], [-5.66, -7.03, 36.49], [-5.75, -3.14, 36.49], [-3.94, -1.02, 36.5], [-2.66, -16.06, 34.81], [-4.85, -2.07, 34.81], [-2.92, -5.07, 34.81], [-4.82, -5.09, 34.81], [-2.86, -7.03, 34.81], [-2.95, -3.14, 34.81], [-1.14, -1.02, 34.81], [-5.46, -16.06, 33.13], [-2.04, -2.07, 33.13], [-5.73, -5.07, 33.13], [-2.02, -5.09, 33.13], [-5.66, -7.03, 33.13], [-5.75, -3.14, 33.13], [-3.94, -1.02, 33.13], [-2.66, -16.06, 31.44], [-4.85, -2.07, 31.44], [-2.92, -5.07, 31.44], [-4.82, -5.09, 31.44], [-2.86, -7.03, 31.44], [-2.95, -3.14, 31.44], [-1.14, -1.02, 31.44], [-5.47, -16.08, 29.84], [-2.01, -2.0, 29.75], [-5.72, -5.07, 29.79], [-2.0, -5.14, 29.79], [-5.63, -7.06, 29.74], [-5.77, -3.12, 29.76], [-3.93, -1.03, 29.77], [-2.7, -15.94, 28.05], [-4.79, -2.08, 28.08], [-2.91, -5.06, 28.13], [-4.78, -5.06, 28.17], [-2.76, -7.04, 28.03], [-2.91, -3.11, 28.17], [-1.07, -1.0, 27.94], [-5.24, -16.27, 26.87], [-1.91, -2.34, 26.39], [-5.81, -5.05, 26.54], [-2.05, -4.87, 26.5], [-5.53, -6.89, 26.46], [-5.58, -3.2, 26.38], [-3.67, -1.1, 26.42]], "largest_force_eV_per_A": 0.053}, "notes_on_the_results": {"warnings": ["LiCoO₂'s bare levels, and so the dipole, are those of its partly filled plane, and may be far from a real surface's. So may the line-up, where the crystals hardly bond.", "The joined cell has rearranged, moving an atom of Li in LiCoO₂ by 3.1 Å, and another search could end elsewhere."]}, "run_times": ["structure search with the learned potential PET-MAD and D3 (378 atoms): 1,046 s on 16 vCPUs (Intel Xeon).", "r²SCAN+rVV10 potentials and edges of a bulk crystal in our DFT code, 2 runs (4 to 7 atoms): 6 to 7 s each on 16 vCPUs (AMD EPYC).", "HSE06 band edges of a bulk crystal in our DFT code, 2 runs (4 to 7 atoms): 6 to 10 s each on 16 vCPUs (AMD EPYC).", "r²SCAN+rVV10 relaxation of a slab in our DFT code (378 atoms): 1,660 s on 60 vCPUs (Intel Xeon).", "r²SCAN+rVV10 single point of a slab in our DFT code (378 atoms): 478 s on 60 vCPUs (Intel Xeon).", "r²SCAN+rVV10 relaxation of a slab in our DFT code, 2 runs (154 to 224 atoms): 212 to 235 s each on 16 vCPUs (Intel Xeon).", "r²SCAN+rVV10 single point of a slab in our DFT code, 2 runs (154 to 224 atoms): 114 to 122 s each on 16 vCPUs (Intel Xeon)."]}